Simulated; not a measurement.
{"series": "Local modes of v_O–H_i in cuprite Cu₂O, by charge", "what_changes": "the charge", "about": "These values are gathered from the members' own records, and the series may have further members that aren't given here. A pair of members is compared in the methods that have both. The methods disagree on it if two put it in opposite orders, each by more than any stated margin, and it's otherwise too close to tell if one is within that margin. Signs are counted likewise. A percentage is null where the mean size is within the margin. Agreement between methods doesn't show that they're right.", "quantities": [{"quantity": "the harmonic wavenumber of the highest local vibrational mode of the defect's light atoms and their neighbours, in cm⁻¹", "methods_and_checks": ["Plane-wave PAW DFT in VASP, by finite displacements, in cells of 64 to 224 sites. Each method relaxes the defect itself, on one fixed lattice. A mode counts as local only outside the host's phonon bands, so a defect with none may still vibrate faster than one whose mode lies in a gap between them. Another method's value is for the mode that is highest in r²SCAN, though it may not be that method's own highest. It's r²SCAN's value times their ratio, which may be from a smaller cell or fewer k-points. A small v is a vacancy. For modes of H, r²SCAN passed a check against 43 measured lines, mostly stretches, in Si, Ge, III–V and II–VI compounds and oxides. Taking the anharmonic fundamental where one is given, it was 3.3% off on average and 12% at worst, and its changes between defects in one host were 15% off, with the right sign in all 61 that were over 3%. Ten of those stretches have only a harmonic value, which was 5% too high on average. With the same anharmonic shifts, HSE06 was about 4% off (mostly too high), PBEsol 6% (mostly too low) and RPBE 3%."], "members": [{"member": "-1", "note": "In r²SCAN it lies 88% above the host's phonon bands. The light atom with the largest share is H (98%), which is nearest to Cu at 1.71 Å and Cu at 1.71 Å.", "r²SCAN": 1217.0, "HSE06": 1289.0, "PBEsol": 1185.0, "RPBE": 1196.0}, {"member": "+1", "note": "In r²SCAN it lies 104% above the host's phonon bands. The light atom with the largest share is H (99%), which is nearest to Cu at 1.62 Å and Cu at 1.62 Å. The H is substitutional.", "r²SCAN": 1318.0, "HSE06": 1298.0, "PBEsol": 1309.0, "RPBE": 1359.0}], "agreement": {"margin": 10.0, "all methods": {"on_each_member's_sign": {"agree": 2, "disagree": 0}, "on_each_pair's_order": {"agree": 0, "disagree": 0, "too_close_to_tell": 1}}, "HSE06 against r²SCAN": {"on_each_member's_sign": {"agree": 2, "disagree": 0}, "on_each_pair's_order": {"agree": 0, "disagree": 0, "too_close_to_tell": 1}, "mean_difference": 26.0, "mean_absolute_difference_as_percent_of_the_mean_size": 3.6, "mean_absolute_difference_in_changes_between_members_as_percent_of_their_mean_size": 91.1}, "PBEsol against r²SCAN": {"on_each_member's_sign": {"agree": 2, "disagree": 0}, "on_each_pair's_order": {"agree": 1, "disagree": 0}, "mean_difference": -20.5, "mean_absolute_difference_as_percent_of_the_mean_size": 1.6, "mean_absolute_difference_in_changes_between_members_as_percent_of_their_mean_size": 22.8}, "RPBE against r²SCAN": {"on_each_member's_sign": {"agree": 2, "disagree": 0}, "on_each_pair's_order": {"agree": 1, "disagree": 0}, "mean_difference": 10.0, "mean_absolute_difference_as_percent_of_the_mean_size": 2.4, "mean_absolute_difference_in_changes_between_members_as_percent_of_their_mean_size": 61.4}}}]}